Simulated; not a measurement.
{"material": "amorphous Al₆₅Si₃₅ oxynitride with 24% N", "family": "silicate, aluminate and oxynitride glasses", "design": {"Al": 65, "Mg": 0, "Sr": 0, "La": 0, "Y": 0, "Sc": 0, "Ta": 0, "Ti": 0, "nitrogen": 24}, "nominal_atomic_percent": {"Al": 26.05, "Si": 14.03, "O": 45.55, "N": 14.38}, "method": "One small cell of this glass, which a learned potential quenched from the melt. r²SCAN in the DFT code relaxed the atoms without spin, in a cell whose volume the potential had set, and HSE06 was run on the result. A gap lies between a cell's highest filled and lowest empty levels at Γ, so tail and defect states count. The formation energy is from the elements' crystals and O₂ and N₂ molecules, with no correction. The quench is many orders of magnitude faster than any real melt's, and the glass has no hydrogen or pores, so a deposited film may be denser or lighter. This composition may crystallise, unmix or lose nitrogen when it is really melted.", "check_against_measurements": "None of these values has been checked against measurements.", "atoms_in_the_cell": {"Al": 22, "N": 12, "O": 37, "Si": 11}, "shows_crystalline_order": false, "formation_energy_ev_per_atom": -2.525, "r2scan_gap_ev": 3.485, "hse06_gap_ev": 4.395, "relaxation": {"converged": true, "steps": 8, "energy_change_ev": -0.08, "largest_force_left_ev_per_angstrom": 0.035}, "structure_from_the_learned_potential": {"cubic_cell_side_angstrom": 9.894, "positions_angstrom": {"Al": [[6.936, 6.827, 3.113], [5.891, 0.327, 5.344], [3.427, 4.051, 5.958], [8.176, 3.901, 2.629], [1.247, 5.475, 3.774], [8.13, 2.556, 5.478], [9.114, 9.784, 4.254], [1.042, 3.038, 2.264], [5.758, 2.564, 7.536], [5.78, 2.725, 3.694], [6.43, 0.876, 9.506], [6.694, 7.139, 5.811], [3.315, 0.692, 2.915], [3.525, 2.036, 0.117], [1.343, 1.938, 5.043], [2.877, 9.25, 9.769], [0.541, 4.487, 6.742], [8.538, 3.389, 8.283], [9.685, 8.66, 0.398], [0.971, 1.687, 9.216], [5.691, 4.584, 1.192], [4.394, 5.454, 3.975]], "N": [[1.526, 8.456, 0.751], [2.569, 0.918, 8.65], [8.519, 4.993, 9.076], [7.15, 0.62, 1.272], [5.907, 5.66, 9.625], [3.354, 7.957, 8.482], [5.567, 7.003, 7.21], [9.595, 9.493, 2.412], [0.982, 6.021, 7.911], [7.426, 5.543, 1.868], [5.093, 0.897, 3.602], [8.604, 7.399, 9.642]], "O": [[9.518, 1.505, 5.004], [2.864, 5.492, 4.773], [8.08, 6.882, 4.473], [9.164, 2.422, 1.847], [6.272, 3.203, 2.054], [6.555, 1.829, 6.047], [0.928, 7.028, 3.041], [9.85, 8.598, 5.288], [3.671, 0.544, 1.145], [2.652, 5.885, 0.115], [3.602, 5.252, 7.644], [8.536, 6.854, 6.902], [7.387, 2.088, 8.499], [2.018, 1.966, 3.386], [5.066, 1.948, 9.097], [7.475, 0.42, 3.896], [4.616, 3.761, 4.529], [6.252, 8.322, 2.567], [7.414, 3.345, 4.136], [8.761, 3.786, 6.533], [9.884, 4.192, 3.266], [1.713, 3.478, 5.861], [0.396, 5.774, 5.358], [4.026, 3.701, 0.691], [5.923, 4.269, 7.244], [4.506, 9.794, 6.727], [6.735, 8.839, 5.787], [2.092, 4.552, 2.342], [4.43, 5.579, 2.197], [5.768, 6.373, 4.413], [2.183, 0.742, 5.917], [5.791, 9.26, 8.884], [0.357, 2.943, 8.233], [9.538, 0.566, 9.85], [1.746, 2.434, 0.724], [2.433, 9.16, 3.291], [3.993, 2.473, 6.816]], "Si": [[9.36, 7.091, 5.468], [4.891, 8.429, 7.825], [1.268, 8.474, 2.431], [2.565, 6.404, 8.46], [3.184, 4.969, 1.267], [6.396, 0.019, 2.689], [7.575, 6.002, 0.18], [3.241, 0.995, 7.071], [9.262, 6.38, 8.384], [5.332, 5.557, 8.022], [8.81, 0.867, 1.48]]}}, "structure_relaxed_by_dft": {"cubic_cell_side_angstrom": 9.894, "positions_angstrom": {"Al": [[6.943, 6.828, 3.102], [5.867, 0.33, 5.367], [3.437, 4.041, 5.943], [8.172, 3.909, 2.624], [1.245, 5.482, 3.771], [8.125, 2.54, 5.464], [9.092, 9.772, 4.258], [1.038, 3.043, 2.265], [5.757, 2.574, 7.545], [5.785, 2.727, 3.681], [6.433, 0.862, 9.495], [6.688, 7.164, 5.79], [3.312, 0.671, 2.925], [3.527, 2.027, 0.124], [1.343, 1.926, 5.05], [2.873, 9.235, 9.781], [0.542, 4.495, 6.73], [8.552, 3.368, 8.279], [9.664, 8.658, 0.413], [0.978, 1.678, 9.226], [5.69, 4.617, 1.202], [4.38, 5.471, 3.956]], "N": [[1.509, 8.483, 0.759], [2.577, 0.902, 8.662], [8.5, 4.989, 9.04], [7.15, 0.628, 1.266], [5.9, 5.66, 9.611], [3.381, 7.932, 8.523], [5.575, 7.006, 7.193], [9.594, 9.496, 2.432], [0.991, 6.013, 7.907], [7.427, 5.547, 1.852], [5.093, 0.897, 3.612], [8.602, 7.395, 9.627]], "O": [[9.523, 1.492, 5.013], [2.872, 5.502, 4.789], [8.076, 6.894, 4.475], [9.162, 2.437, 1.835], [6.276, 3.225, 2.049], [6.543, 1.834, 6.051], [0.906, 7.021, 3.017], [9.856, 8.592, 5.275], [3.678, 0.541, 1.16], [2.591, 5.872, 0.135], [3.611, 5.254, 7.678], [8.556, 6.86, 6.902], [7.38, 2.091, 8.493], [2.004, 1.949, 3.387], [5.065, 1.934, 9.094], [7.485, 0.485, 3.885], [4.609, 3.771, 4.507], [6.288, 8.343, 2.58], [7.412, 3.356, 4.134], [8.772, 3.768, 6.524], [9.879, 4.192, 3.269], [1.718, 3.474, 5.865], [0.391, 5.772, 5.347], [4.024, 3.703, 0.691], [5.903, 4.279, 7.222], [4.509, 9.784, 6.743], [6.771, 8.86, 5.74], [2.109, 4.535, 2.374], [4.411, 5.596, 2.181], [5.758, 6.385, 4.394], [2.198, 0.739, 5.916], [5.806, 9.239, 8.891], [0.365, 2.936, 8.249], [9.532, 0.572, 9.867], [1.751, 2.432, 0.729], [2.458, 9.124, 3.3], [3.994, 2.462, 6.81]], "Si": [[9.36, 7.092, 5.463], [4.897, 8.412, 7.844], [1.27, 8.48, 2.437], [2.565, 6.393, 8.476], [3.167, 4.959, 1.267], [6.417, 0.04, 2.7], [7.568, 6.005, 0.161], [3.24, 0.981, 7.083], [9.276, 6.375, 8.388], [5.328, 5.564, 8.01], [8.808, 0.875, 1.489]]}}, "run_times": ["a learned potential's quench at 7 K/ps in LAMMPS, 4 melts to a run, 4 runs (397 to 402 atoms): 3,487 to 3,598 s each on 4 vCPUs (Intel Xeon).", "a learned potential's quench of 6 small cells in LAMMPS (80 atoms): 215 s on 4 vCPUs (Intel Xeon).", "r²SCAN relaxation, 6 runs (80 to 82 atoms): 14 to 63 s each on 16 vCPUs (AMD EPYC, Intel Xeon).", "r²SCAN single point, 6 runs (80 to 82 atoms): 5 to 13 s each on 16 vCPUs (AMD EPYC).", "HSE06 single point, 6 runs (80 to 82 atoms): 12 to 33 s each on 16 vCPUs (AMD EPYC)."]}